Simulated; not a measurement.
{"series": "Diffusion of Sn along grain boundaries of Mo (bcc)", "what_changes": "the boundary", "about": "These values are gathered from the members' own records, and the series may have further members that aren't given here. A pair of members is compared in the methods that have both. The methods disagree on it if two put it in opposite orders, each by more than any stated margin, and it's otherwise too close to tell if one is within that margin. Signs are counted likewise. A percentage is null where the mean size is within the margin. Agreement between methods doesn't show that they're right.", "quantities": [{"quantity": "activation energy in the easiest direction, in eV", "methods_and_checks": ["r²SCAN forms and saddles in the DFT code, from a learned potential's search, with the other methods as single points on those structures, scaled to their own lattices. They're at 0 K, with one defect in a small periodic cell. Each activation energy counts from the lowest state in its own cell, so a boundary that binds the mover can have a higher one than the crystal and still carry more. H, B, C, N and O were made to travel only as interstitials. This sort missed its lab check, of activation energies in metals. Differences between guests in one metal were off by 0.41 eV, or 148% of their measured size. Differences between metals' self-diffusion were off by 0.50 eV, or 54% of their measured size. Most guests' measurements are of the triple product, which includes segregation, and were compared with the route's top over the guest in the perfect crystal. The median of three of our higher-energy boundaries stood for a polycrystal. Each was taken in its easiest direction, though a real polycrystal needs the harder ones too."], "members": [{"member": "Σ3 (112)[1-10] symmetric tilt boundary", "r²SCAN": 3.69, "PBEsol": 3.56, "RPBE": 3.31}, {"member": "Σ3 (110) twist boundary", "r²SCAN": 3.43, "PBEsol": 3.35, "RPBE": 3.08}, {"member": "Σ5 (310)[001] symmetric tilt boundary", "note": "For Sn as an interstitial, or on a site beside an interstitial Mo atom, at the boundary: in this narrow cell it can travel through its periodic image, by a closed row of displaced atoms or by leaving a part of itself behind, which is no lone defect's route. Such forms, and the hops whose proposed paths do so, were set aside. For Sn as an interstitial, or on a site beside an interstitial Mo atom, at the boundary: its highest hop along [001] moves 5 atoms at once, by 8.6 Å in all, in a cell only 9.3 Å wide, so its barrier may depend on that width.", "r²SCAN": 3.15, "PBEsol": 3.06, "RPBE": 2.9}, {"member": "Σ13 (431)[-111] symmetric tilt boundary", "r²SCAN": 2.61, "PBEsol": 2.57, "RPBE": 2.41}, {"member": "Σ13 (510)[001] symmetric tilt boundary", "r²SCAN": 3.32, "PBEsol": 3.2, "RPBE": 3.06}, {"member": "Σ7 (321)[-111] symmetric tilt boundary", "r²SCAN": 2.89, "PBEsol": 2.92, "RPBE": 2.75}, {"member": "Σ3 (111)[1-10] symmetric tilt boundary", "r²SCAN": 2.08, "PBEsol": 1.85, "RPBE": 1.81}, {"member": "Σ11 (113)[1-10] symmetric tilt boundary", "note": "For Sn as an interstitial, or on a site beside an interstitial Mo atom, at the boundary: its highest hop along [1-10] moves 4 atoms at once, by 8.3 Å in all, in a cell only 10.0 Å wide, so its barrier may depend on that width.", "r²SCAN": 2.95, "PBEsol": 2.99, "RPBE": 2.78}, {"member": "Σ17 (530)[001] symmetric tilt boundary", "r²SCAN": 2.82, "PBEsol": 2.86, "RPBE": 2.6}, {"member": "Σ9 (114)[1-10] symmetric tilt boundary", "note": "For Sn as an interstitial, or on a site beside an interstitial Mo atom, at the boundary: its highest hop along [1-10] moves 5 atoms at once, by 9.0 Å in all, in a cell only 8.9 Å wide, so its barrier may depend on that width.", "r²SCAN": 2.81, "PBEsol": 2.74, "RPBE": 2.63}, {"member": "Σ19 (116)[1-10] symmetric tilt boundary", "note": "For Sn in place of Mo, with one Mo vacancy, at the boundary: in this narrow cell it can travel through its periodic image, by a closed row of displaced atoms or by leaving a part of itself behind, which is no lone defect's route. Such forms, and the hops whose proposed paths do so, were set aside. For Sn in place of Mo, with one Mo vacancy, at the boundary: the host can rebuild around it into a structure that is 0.05 eV lower in r²SCAN, at the relaxations' settings. That was set aside, so its forms here are only metastable, and a route through rebuilt ones might have a lower top.", "r²SCAN": 1.81, "PBEsol": 1.81, "RPBE": 1.73}, {"member": "Σ5 (210)[001] symmetric tilt boundary", "note": "For Sn in place of Mo, with one Mo vacancy, at the boundary: in this narrow cell it can travel through its periodic image, by a closed row of displaced atoms or by leaving a part of itself behind, which is no lone defect's route. Such forms, and the hops whose proposed paths do so, were set aside. For Sn in place of Mo, with one Mo vacancy, at the boundary: its highest hop along [1-20] moves 3 atoms at once, by 6.4 Å in all, in a cell only 7.0 Å wide, so its barrier may depend on that width. For Sn as an interstitial, or on a site beside an interstitial Mo atom, at the boundary: in this narrow cell it can travel through its periodic image, by a closed row of displaced atoms or by leaving a part of itself behind, which is no lone defect's route. Such forms, and the hops whose proposed paths do so, were set aside. ", "r²SCAN": 3.11, "PBEsol": 3.11, "RPBE": 2.85}, {"member": "Σ5 (001) twist boundary", "r²SCAN": 2.5, "PBEsol": 2.65, "RPBE": 2.44}], "agreement": {"margin": 0.05, "all methods": {"on_each_member's_sign": {"agree": 13, "disagree": 0}, "on_each_pair's_order": {"agree": 72, "disagree": 1, "too_close_to_tell": 5}}, "PBEsol against r²SCAN": {"on_each_member's_sign": {"agree": 13, "disagree": 0}, "on_each_pair's_order": {"agree": 74, "disagree": 1, "too_close_to_tell": 3}, "mean_difference": -0.0385, "mean_absolute_difference_as_percent_of_the_mean_size": 2.7, "mean_absolute_difference_in_changes_between_members_as_percent_of_their_mean_size": 18.4}, "RPBE against r²SCAN": {"on_each_member's_sign": {"agree": 13, "disagree": 0}, "on_each_pair's_order": {"agree": 73, "disagree": 0, "too_close_to_tell": 5}, "mean_difference": -0.217, "mean_absolute_difference_as_percent_of_the_mean_size": 7.6, "mean_absolute_difference_in_changes_between_members_as_percent_of_their_mean_size": 18.0}}}, {"quantity": "segregation energy of the lowest state, in eV (negative where it's bound)", "methods_and_checks": ["r²SCAN forms and saddles in the DFT code, from a learned potential's search, with the other methods as single points on those structures, scaled to their own lattices. They're at 0 K, with one defect in a small periodic cell. Each activation energy counts from the lowest state in its own cell, so a boundary that binds the mover can have a higher one than the crystal and still carry more. H, B, C, N and O were made to travel only as interstitials. This sort missed its lab check, of activation energies in metals. Differences between guests in one metal were off by 0.41 eV, or 148% of their measured size. Differences between metals' self-diffusion were off by 0.50 eV, or 54% of their measured size. Most guests' measurements are of the triple product, which includes segregation, and were compared with the route's top over the guest in the perfect crystal. The median of three of our higher-energy boundaries stood for a polycrystal. Each was taken in its easiest direction, though a real polycrystal needs the harder ones too."], "members": [{"member": "Σ3 (112)[1-10] symmetric tilt boundary", "r²SCAN": -0.26, "PBEsol": -0.24, "RPBE": -0.25}, {"member": "Σ3 (110) twist boundary", "r²SCAN": -0.14, "PBEsol": -0.12, "RPBE": -0.13}, {"member": "Σ5 (310)[001] symmetric tilt boundary", "note": "For Sn as an interstitial, or on a site beside an interstitial Mo atom, at the boundary: in this narrow cell it can travel through its periodic image, by a closed row of displaced atoms or by leaving a part of itself behind, which is no lone defect's route. Such forms, and the hops whose proposed paths do so, were set aside. For Sn as an interstitial, or on a site beside an interstitial Mo atom, at the boundary: its highest hop along [001] moves 5 atoms at once, by 8.6 Å in all, in a cell only 9.3 Å wide, so its barrier may depend on that width.", "r²SCAN": -0.65, "PBEsol": -0.65, "RPBE": -0.67}, {"member": "Σ13 (431)[-111] symmetric tilt boundary", "r²SCAN": -0.74, "PBEsol": -0.75, "RPBE": -0.75}, {"member": "Σ13 (510)[001] symmetric tilt boundary", "r²SCAN": -1.18, "PBEsol": -1.18, "RPBE": -1.18}, {"member": "Σ7 (321)[-111] symmetric tilt boundary", "r²SCAN": -0.88, "PBEsol": -0.91, "RPBE": -0.91}, {"member": "Σ3 (111)[1-10] symmetric tilt boundary", "r²SCAN": -1.12, "PBEsol": -0.99, "RPBE": -1.04}, {"member": "Σ11 (113)[1-10] symmetric tilt boundary", "note": "For Sn as an interstitial, or on a site beside an interstitial Mo atom, at the boundary: its highest hop along [1-10] moves 4 atoms at once, by 8.3 Å in all, in a cell only 10.0 Å wide, so its barrier may depend on that width.", "r²SCAN": -1.28, "PBEsol": -1.26, "RPBE": -1.26}, {"member": "Σ17 (530)[001] symmetric tilt boundary", "r²SCAN": -0.75, "PBEsol": -0.77, "RPBE": -0.78}, {"member": "Σ9 (114)[1-10] symmetric tilt boundary", "note": "For Sn as an interstitial, or on a site beside an interstitial Mo atom, at the boundary: its highest hop along [1-10] moves 5 atoms at once, by 9.0 Å in all, in a cell only 8.9 Å wide, so its barrier may depend on that width.", "r²SCAN": -1.23, "PBEsol": -1.23, "RPBE": -1.23}, {"member": "Σ19 (116)[1-10] symmetric tilt boundary", "note": "For Sn in place of Mo, with one Mo vacancy, at the boundary: in this narrow cell it can travel through its periodic image, by a closed row of displaced atoms or by leaving a part of itself behind, which is no lone defect's route. Such forms, and the hops whose proposed paths do so, were set aside. For Sn in place of Mo, with one Mo vacancy, at the boundary: the host can rebuild around it into a structure that is 0.05 eV lower in r²SCAN, at the relaxations' settings. That was set aside, so its forms here are only metastable, and a route through rebuilt ones might have a lower top.", "r²SCAN": -1.15, "PBEsol": -1.18, "RPBE": -1.16}, {"member": "Σ5 (210)[001] symmetric tilt boundary", "note": "For Sn in place of Mo, with one Mo vacancy, at the boundary: in this narrow cell it can travel through its periodic image, by a closed row of displaced atoms or by leaving a part of itself behind, which is no lone defect's route. Such forms, and the hops whose proposed paths do so, were set aside. For Sn in place of Mo, with one Mo vacancy, at the boundary: its highest hop along [1-20] moves 3 atoms at once, by 6.4 Å in all, in a cell only 7.0 Å wide, so its barrier may depend on that width. For Sn as an interstitial, or on a site beside an interstitial Mo atom, at the boundary: in this narrow cell it can travel through its periodic image, by a closed row of displaced atoms or by leaving a part of itself behind, which is no lone defect's route. Such forms, and the hops whose proposed paths do so, were set aside. ", "r²SCAN": -0.92, "PBEsol": -0.86, "RPBE": -0.88}, {"member": "Σ5 (001) twist boundary", "r²SCAN": -0.7, "PBEsol": -0.69, "RPBE": -0.71}], "agreement": {"margin": 0.05, "all methods": {"on_each_member's_sign": {"agree": 13, "disagree": 0}, "on_each_pair's_order": {"agree": 68, "disagree": 0, "too_close_to_tell": 10}}, "PBEsol against r²SCAN": {"on_each_member's_sign": {"agree": 13, "disagree": 0}, "on_each_pair's_order": {"agree": 68, "disagree": 0, "too_close_to_tell": 10}, "mean_difference": 0.0131, "mean_absolute_difference_as_percent_of_the_mean_size": 3.2, "mean_absolute_difference_in_changes_between_members_as_percent_of_their_mean_size": 10.6}, "RPBE against r²SCAN": {"on_each_member's_sign": {"agree": 13, "disagree": 0}, "on_each_pair's_order": {"agree": 69, "disagree": 0, "too_close_to_tell": 9}, "mean_difference": 0.00385, "mean_absolute_difference_as_percent_of_the_mean_size": 2.5, "mean_absolute_difference_in_changes_between_members_as_percent_of_their_mean_size": 8.0}}}, {"quantity": "activation energy in the easiest direction less the perfect crystal's, in eV", "methods_and_checks": ["r²SCAN forms and saddles in the DFT code, from a learned potential's search, with the other methods as single points on those structures, scaled to their own lattices. They're at 0 K, with one defect in a small periodic cell. Each activation energy counts from the lowest state in its own cell, so a boundary that binds the mover can have a higher one than the crystal and still carry more. H, B, C, N and O were made to travel only as interstitials. This sort missed its lab check, of activation energies in metals. Differences between guests in one metal were off by 0.41 eV, or 148% of their measured size. Differences between metals' self-diffusion were off by 0.50 eV, or 54% of their measured size. Most guests' measurements are of the triple product, which includes segregation, and were compared with the route's top over the guest in the perfect crystal. The median of three of our higher-energy boundaries stood for a polycrystal. Each was taken in its easiest direction, though a real polycrystal needs the harder ones too."], "members": [{"member": "Σ3 (112)[1-10] symmetric tilt boundary", "r²SCAN": -0.46, "PBEsol": -0.43, "RPBE": -0.4}, {"member": "Σ3 (110) twist boundary", "r²SCAN": -0.73, "PBEsol": -0.64, "RPBE": -0.63}, {"member": "Σ5 (310)[001] symmetric tilt boundary", "note": "For Sn as an interstitial, or on a site beside an interstitial Mo atom, at the boundary: in this narrow cell it can travel through its periodic image, by a closed row of displaced atoms or by leaving a part of itself behind, which is no lone defect's route. Such forms, and the hops whose proposed paths do so, were set aside. For Sn as an interstitial, or on a site beside an interstitial Mo atom, at the boundary: its highest hop along [001] moves 5 atoms at once, by 8.6 Å in all, in a cell only 9.3 Å wide, so its barrier may depend on that width.", "r²SCAN": -1.0, "PBEsol": -0.93, "RPBE": -0.81}, {"member": "Σ13 (431)[-111] symmetric tilt boundary", "r²SCAN": -1.55, "PBEsol": -1.42, "RPBE": -1.3}, {"member": "Σ13 (510)[001] symmetric tilt boundary", "r²SCAN": -0.84, "PBEsol": -0.79, "RPBE": -0.65}, {"member": "Σ7 (321)[-111] symmetric tilt boundary", "r²SCAN": -1.26, "PBEsol": -1.07, "RPBE": -0.96}, {"member": "Σ3 (111)[1-10] symmetric tilt boundary", "r²SCAN": -2.08, "PBEsol": -2.14, "RPBE": -1.9}, {"member": "Σ11 (113)[1-10] symmetric tilt boundary", "note": "For Sn as an interstitial, or on a site beside an interstitial Mo atom, at the boundary: its highest hop along [1-10] moves 4 atoms at once, by 8.3 Å in all, in a cell only 10.0 Å wide, so its barrier may depend on that width.", "r²SCAN": -1.21, "PBEsol": -1.0, "RPBE": -0.93}, {"member": "Σ17 (530)[001] symmetric tilt boundary", "r²SCAN": -1.34, "PBEsol": -1.13, "RPBE": -1.11}, {"member": "Σ9 (114)[1-10] symmetric tilt boundary", "note": "For Sn as an interstitial, or on a site beside an interstitial Mo atom, at the boundary: its highest hop along [1-10] moves 5 atoms at once, by 9.0 Å in all, in a cell only 8.9 Å wide, so its barrier may depend on that width.", "r²SCAN": -1.35, "PBEsol": -1.25, "RPBE": -1.08}, {"member": "Σ19 (116)[1-10] symmetric tilt boundary", "note": "For Sn in place of Mo, with one Mo vacancy, at the boundary: in this narrow cell it can travel through its periodic image, by a closed row of displaced atoms or by leaving a part of itself behind, which is no lone defect's route. Such forms, and the hops whose proposed paths do so, were set aside. For Sn in place of Mo, with one Mo vacancy, at the boundary: the host can rebuild around it into a structure that is 0.05 eV lower in r²SCAN, at the relaxations' settings. That was set aside, so its forms here are only metastable, and a route through rebuilt ones might have a lower top.", "r²SCAN": -2.34, "PBEsol": -2.18, "RPBE": -1.98}, {"member": "Σ5 (210)[001] symmetric tilt boundary", "note": "For Sn in place of Mo, with one Mo vacancy, at the boundary: in this narrow cell it can travel through its periodic image, by a closed row of displaced atoms or by leaving a part of itself behind, which is no lone defect's route. Such forms, and the hops whose proposed paths do so, were set aside. For Sn in place of Mo, with one Mo vacancy, at the boundary: its highest hop along [1-20] moves 3 atoms at once, by 6.4 Å in all, in a cell only 7.0 Å wide, so its barrier may depend on that width. For Sn as an interstitial, or on a site beside an interstitial Mo atom, at the boundary: in this narrow cell it can travel through its periodic image, by a closed row of displaced atoms or by leaving a part of itself behind, which is no lone defect's route. Such forms, and the hops whose proposed paths do so, were set aside. ", "r²SCAN": -1.05, "PBEsol": -0.88, "RPBE": -0.86}, {"member": "Σ5 (001) twist boundary", "r²SCAN": -1.66, "PBEsol": -1.34, "RPBE": -1.27}], "agreement": {"margin": 0.05, "all methods": {"on_each_member's_sign": {"agree": 13, "disagree": 0}, "on_each_pair's_order": {"agree": 72, "disagree": 1, "too_close_to_tell": 5}}, "PBEsol against r²SCAN": {"on_each_member's_sign": {"agree": 13, "disagree": 0}, "on_each_pair's_order": {"agree": 73, "disagree": 1, "too_close_to_tell": 4}, "mean_difference": 0.128, "mean_absolute_difference_as_percent_of_the_mean_size": 10.6, "mean_absolute_difference_in_changes_between_members_as_percent_of_their_mean_size": 18.6}, "RPBE against r²SCAN": {"on_each_member's_sign": {"agree": 13, "disagree": 0}, "on_each_pair's_order": {"agree": 73, "disagree": 0, "too_close_to_tell": 5}, "mean_difference": 0.23, "mean_absolute_difference_as_percent_of_the_mean_size": 17.7, "mean_absolute_difference_in_changes_between_members_as_percent_of_their_mean_size": 17.9}}}, {"quantity": "activation energy of that mover's dilute flux in the easiest direction less the perfect crystal's, in eV (with the segregation energy counted)", "methods_and_checks": ["r²SCAN forms and saddles in the DFT code, from a learned potential's search, with the other methods as single points on those structures, scaled to their own lattices. They're at 0 K, with one defect in a small periodic cell. Each activation energy counts from the lowest state in its own cell, so a boundary that binds the mover can have a higher one than the crystal and still carry more. H, B, C, N and O were made to travel only as interstitials. This sort missed its lab check, of activation energies in metals. Differences between guests in one metal were off by 0.41 eV, or 148% of their measured size. Differences between metals' self-diffusion were off by 0.50 eV, or 54% of their measured size. Most guests' measurements are of the triple product, which includes segregation, and were compared with the route's top over the guest in the perfect crystal. The median of three of our higher-energy boundaries stood for a polycrystal. Each was taken in its easiest direction, though a real polycrystal needs the harder ones too."], "members": [{"member": "Σ3 (112)[1-10] symmetric tilt boundary", "r²SCAN": -0.72, "PBEsol": -0.66, "RPBE": -0.64}, {"member": "Σ3 (110) twist boundary", "r²SCAN": -0.87, "PBEsol": -0.76, "RPBE": -0.76}, {"member": "Σ5 (310)[001] symmetric tilt boundary", "note": "For Sn as an interstitial, or on a site beside an interstitial Mo atom, at the boundary: in this narrow cell it can travel through its periodic image, by a closed row of displaced atoms or by leaving a part of itself behind, which is no lone defect's route. Such forms, and the hops whose proposed paths do so, were set aside. For Sn as an interstitial, or on a site beside an interstitial Mo atom, at the boundary: its highest hop along [001] moves 5 atoms at once, by 8.6 Å in all, in a cell only 9.3 Å wide, so its barrier may depend on that width.", "r²SCAN": -1.65, "PBEsol": -1.58, "RPBE": -1.48}, {"member": "Σ13 (431)[-111] symmetric tilt boundary", "r²SCAN": -2.29, "PBEsol": -2.17, "RPBE": -2.05}, {"member": "Σ13 (510)[001] symmetric tilt boundary", "r²SCAN": -2.02, "PBEsol": -1.97, "RPBE": -1.83}, {"member": "Σ7 (321)[-111] symmetric tilt boundary", "r²SCAN": -2.14, "PBEsol": -1.97, "RPBE": -1.87}, {"member": "Σ3 (111)[1-10] symmetric tilt boundary", "r²SCAN": -3.2, "PBEsol": -3.12, "RPBE": -2.94}, {"member": "Σ11 (113)[1-10] symmetric tilt boundary", "note": "For Sn as an interstitial, or on a site beside an interstitial Mo atom, at the boundary: its highest hop along [1-10] moves 4 atoms at once, by 8.3 Å in all, in a cell only 10.0 Å wide, so its barrier may depend on that width.", "r²SCAN": -2.49, "PBEsol": -2.26, "RPBE": -2.19}, {"member": "Σ17 (530)[001] symmetric tilt boundary", "r²SCAN": -2.09, "PBEsol": -1.9, "RPBE": -1.9}, {"member": "Σ9 (114)[1-10] symmetric tilt boundary", "note": "For Sn as an interstitial, or on a site beside an interstitial Mo atom, at the boundary: its highest hop along [1-10] moves 5 atoms at once, by 9.0 Å in all, in a cell only 8.9 Å wide, so its barrier may depend on that width.", "r²SCAN": -2.58, "PBEsol": -2.48, "RPBE": -2.31}, {"member": "Σ19 (116)[1-10] symmetric tilt boundary", "note": "For Sn in place of Mo, with one Mo vacancy, at the boundary: in this narrow cell it can travel through its periodic image, by a closed row of displaced atoms or by leaving a part of itself behind, which is no lone defect's route. Such forms, and the hops whose proposed paths do so, were set aside. For Sn in place of Mo, with one Mo vacancy, at the boundary: the host can rebuild around it into a structure that is 0.05 eV lower in r²SCAN, at the relaxations' settings. That was set aside, so its forms here are only metastable, and a route through rebuilt ones might have a lower top.", "r²SCAN": -3.5, "PBEsol": -3.37, "RPBE": -3.14}, {"member": "Σ5 (210)[001] symmetric tilt boundary", "note": "For Sn in place of Mo, with one Mo vacancy, at the boundary: in this narrow cell it can travel through its periodic image, by a closed row of displaced atoms or by leaving a part of itself behind, which is no lone defect's route. Such forms, and the hops whose proposed paths do so, were set aside. For Sn in place of Mo, with one Mo vacancy, at the boundary: its highest hop along [1-20] moves 3 atoms at once, by 6.4 Å in all, in a cell only 7.0 Å wide, so its barrier may depend on that width. For Sn as an interstitial, or on a site beside an interstitial Mo atom, at the boundary: in this narrow cell it can travel through its periodic image, by a closed row of displaced atoms or by leaving a part of itself behind, which is no lone defect's route. Such forms, and the hops whose proposed paths do so, were set aside. ", "r²SCAN": -1.97, "PBEsol": -1.75, "RPBE": -1.74}, {"member": "Σ5 (001) twist boundary", "r²SCAN": -2.37, "PBEsol": -2.03, "RPBE": -1.98}], "agreement": {"margin": 0.05, "all methods": {"on_each_member's_sign": {"agree": 13, "disagree": 0}, "on_each_pair's_order": {"agree": 73, "disagree": 2, "too_close_to_tell": 3}}, "PBEsol against r²SCAN": {"on_each_member's_sign": {"agree": 13, "disagree": 0}, "on_each_pair's_order": {"agree": 73, "disagree": 2, "too_close_to_tell": 3}, "mean_difference": 0.144, "mean_absolute_difference_as_percent_of_the_mean_size": 6.7, "mean_absolute_difference_in_changes_between_members_as_percent_of_their_mean_size": 10.7}, "RPBE against r²SCAN": {"on_each_member's_sign": {"agree": 13, "disagree": 0}, "on_each_pair's_order": {"agree": 74, "disagree": 1, "too_close_to_tell": 3}, "mean_difference": 0.235, "mean_absolute_difference_as_percent_of_the_mean_size": 11.0, "mean_absolute_difference_in_changes_between_members_as_percent_of_their_mean_size": 11.8}}}]}